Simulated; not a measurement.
{"reaction": "SiH2I2 + CH3CH(CH3)OH → SiHI2OCH(CH3)2 + H2", "what": "Protolysis in the gas: the CH3CH(CH3)O of CH3CH(CH3)OH takes the place of H on Si, and that leaves with its H.", "about": "One reaction of two uncharged molecules in the gas. The first is a precursor for atomic layer or chemical vapour deposition, a fragment of one or the product of its earlier exchanges, and the other a co-reactant, etchant, by-product or radical that it may meet. Such reactions run where doses overlap, and are only analogues of those on a surface. The reaction was listed by rule, so the same pair may react faster in another way, and its molecules may never have been made. Each is taken as a monomer, though some, such as BH3 and many of Al's, dimerise. Formulas show which atoms are joined, and no multiple bonds.", "method": {"program": "PySCF 2.15.1, in Gaussian basis sets with density fitting. Elements beyond Kr have scalar-relativistic core potentials, and lighter ones no relativity.", "search": "The learned potential OrbMol-v2 searched each molecule's shapes, conformers and spins. It sought the path from random guesses with the bonds half made, and by drawing the free molecules together, and followed each saddle down on both sides. Isomers of one complex are taken to interconvert freely.", "structures": "The lowest few forms of each molecule and the lowest path's saddles were relaxed in ωB97X-D3(BJ), in def2-TZVP with def2-SVP on C and H. So were that path's intermediates, and the reactants' complex and the deepest one where the potential binds them by over 34 kJ/mol, in one whole spin. That functional also gave the harmonic vibrations (by finite differences), the dipoles, the Mayer bond orders and the Hirshfeld charges, whose free atoms are spherical, spin-restricted Hartree–Fock ones.", "energies": "Single points on those structures in def2-TZVPD, with no counterpoise correction. ωB97M-V is the main method, and each molecule has the spin that is lowest in it. Open shells are unrestricted, and so is a singlet saddle, pair's complex or molecule with a partly filled d shell, where ωB97X-D3(BJ) finds that lower. Those states were tested for stability only in that functional, from which the others start. The d⁰ molecules of Cr, Ru and Os were tested too, unless a doubt says otherwise, but are taken as open shells only where all four functionals prefer that by 8 kJ/mol or more, since exact exchange favours it. Other singlet molecules are restricted and untested. r²SCAN has no exact exchange, and usually puts barriers too low. Spin–orbit coupling is left out, but for the levels of free O, OH and halogen atoms, which are from separate first-order PBE0 runs in our DFT code.", "CCSD(T)": "On restricted Hartree–Fock orbitals with a frozen core, in def2-TZVPP, plus MP2's change on going to def2-QZVPP. It isn't extrapolated to a complete basis. Transition metals' outer s and p shells, and the d shells of Ga to Br and In to I, are correlated in these valence bases with no counterpoise correction, which overbinds their saddles and complexes (by up to 26 kJ/mol, or 39%, in a few tests in MP2).", "thermal_terms": "Ideal gases at 1 bar, of rigid rotors with unscaled harmonic vibrations, each in one conformer. The entropy of modes under about 100 cm⁻¹ is damped by Grimme's formula. All the methods share these terms.", "rates": "Transition-state theory from the free reactants over each saddle, with Eckart's tunnelling. That is in series with their meeting, as hard spheres 5 Å across, and with the products' parting, by detailed balance with such a meeting (or for a single product, with its falling apart at kT/h). They're forward rates, in the limit of high pressure, with any complex in a steady state. An error of 10 kJ/mol changes one eightfold at 300 °C. The shared entropies' error can be tenfold too, and isn't in the spread."}, "known_errors": ["Against measurements on small molecules, ωB97M-V missed three of our five marks. Its reaction enthalpies are off by 7 kJ/mol on average (8%) in 27 cases with no transition metal, which passed, and by 20 (24%) in 14 with one, which missed. Its 16 rates of abstraction are off threefold on average, which passed. Its 12 other rates are off twentyfold, and their changes between like cases by 106%, which missed. The worst are its only two of transition metals: Ti(NMe2)4 with NH3 is ten million times too slow, for no known reason, and Fe(CO)4 with H2, which changes spin, 20,000 times too fast. Its 20 activation energies are off by 7 kJ/mol (42%), which missed. In that order CCSD(T), which lacks that Ti case, is off by 6%, 16%, elevenfold, eightfold and 21%. Four more cases have no calculated rate. Nearly all the rates are of silanes and germanes, and none is of Mo, W, Ru, Rh or Ir, nor of an exchange between centres, a silylation, an addition to an oxo or a transfer of O.", "In 47 random cases with a rate, most of them small, a separate search from other random starts gave one over ten times higher in 1 (2%), by 300,000 times, and over ten times lower in 2.", "DFT refines only the potential's lowest saddle for a stage, unless that fails. "], "molecules": {"SiH2I2": {"spin": "singlet", "reacting_bonds": ["Si–H 1.48 Å, order 0.94"], "charges_e": ["Si +0.24"], "dipole_D": 0.84, "symmetry_number": 2}, "CH3CH(CH3)OH": {"spin": "singlet", "reacting_bonds": ["H–O 0.96 Å, order 0.98"], "dipole_D": 1.7, "symmetry_number": 1}, "SiHI2OCH(CH3)2": {"spin": "singlet", "reacting_bonds": ["Si–O 1.62 Å, order 1.28"], "charges_e": ["Si +0.32"], "dipole_D": 1.7, "symmetry_number": 1}, "H2": {"spin": "singlet", "reacting_bonds": ["H–H 0.76 Å, order 1.00"], "dipole_D": 0.0, "symmetry_number": 2}}, "reaction_enthalpy_at_298_K_kJ_mol": {"ωB97M-V": -105.4, "PW6B95-D3(BJ)": -104.7, "PBE0-D3(BJ)": -97.3, "r²SCAN-D4": -108.0, "CCSD(T)": -106.5, "range": "10.7 kJ/mol, 10% of their mean size", "signs": "agree"}, "of_which_zero_point_kJ_mol": -17.4, "reaction_entropy_at_298_K_J_mol_K": -63.4, "ωB97M-V_reaction_free_energy_at_1_bar_kJ_mol": {"100 °C": -81.0, "200 °C": -73.9, "300 °C": -66.9, "400 °C": -60.1}, "paths": [{"whole_spin": "singlet", "tries": 176, "path": "The lowest found. A lower one may exist.", "stages": [{"saddle_between": "the reactants' complex and the products' complex, by descents on the potential, whose saddle is like this one", "imaginary_mode_cm-1": "1390i", "enthalpy_over_the_free_reactants_at_298_K_kJ_mol": {"ωB97M-V": 104.6, "PW6B95-D3(BJ)": 102.6, "PBE0-D3(BJ)": 96.2, "r²SCAN-D4": 93.0, "CCSD(T)": 110.0, "range": "17.0 kJ/mol, 17% of their mean size", "signs": "agree"}, "of_which_zero_point_kJ_mol": -6.1, "entropy_at_298_K_J_mol_K": -182.4, "parting": ["Si–H 1.72 Å, order 0.57", "H–O 1.14 Å, order 0.47"], "forming": ["Si–O 1.77 Å, order 0.80", "H–H 1.13 Å, order 0.36"], "other_bonds_between_the_two": ["Si–H 1.88 Å, order 0.19"], "charge_on_the_first_reactants_atoms_e": -0.17, "structure_Å": "I 0.00 0.00 0.00; Si -1.90 -0.21 -1.50; H -2.51 1.04 -1.98; H -0.81 -0.20 -2.83; I -3.68 -0.75 0.18; C -2.59 -3.87 -3.36; H -3.37 -3.41 -3.98; H -1.64 -3.89 -3.94; H -2.88 -4.91 -3.15; C -2.42 -3.12 -2.06; H -3.37 -3.07 -1.51; C -1.32 -3.66 -1.16; H -1.25 -3.08 -0.23; H -0.34 -3.64 -1.67; H -1.55 -4.71 -0.89; O -2.13 -1.72 -2.40; H -1.25 -1.23 -2.94"}]}], "rates": {"°C": [100, 200, 300, 400], "log10_rate_constant_cm3_per_molecule_and_s": {"ωB97M-V": [-30.0, -27.1, -25.2, -23.7], "PW6B95-D3(BJ)": [-29.7, -26.9, -25.0, -23.6], "PBE0-D3(BJ)": [-28.8, -26.2, -24.4, -23.1], "r²SCAN-D4": [-28.4, -25.8, -24.1, -22.8], "CCSD(T)": [-30.8, -27.7, -25.6, -24.1], "range": [2.4, 1.9, 1.5, 1.3]}, "ωB97M-V_log10_chance_per_collision": [-20.5, -17.7, -15.7, -14.4], "ωB97M-V_limited_at_300_°C_by": "a saddle", "ωB97M-V_tunnelling_factor_at_the_highest_saddle": [4.7, 2.4, 1.8, 1.5]}, "run_times": ["search over shapes, conformers and spins, with the learned potential OrbMol-v2, 4 runs (2 to 15 atoms): 12 to 40 s each on 4 vCPUs (AMD EPYC, Intel Xeon).", "ωB97X-D3(BJ) relaxations and vibrations, and single points in four functionals, in PySCF, 3 runs (2 to 12 atoms): 8 to 201 s each on 4 vCPUs (AMD EPYC).", "ωB97X-D3(BJ) relaxations and vibrations, and single points in four functionals, in PySCF (15 atoms): 1,047 s on 8 vCPUs (AMD EPYC).", "search for a reaction's path, with the learned potential OrbMol-v2, 2 runs (17 atoms): 423 to 462 s each on 16 vCPUs (AMD EPYC).", "ωB97X-D3(BJ) saddle search and vibrations, and single points in four functionals, in PySCF (17 atoms): 1,397 s on 8 vCPUs (AMD EPYC).", "CCSD(T) in a triple-zeta basis, and MP2 in that and a quadruple-zeta one, in PySCF, 2 runs (15 to 17 atoms): 3,113 to 4,184 s each on 32 vCPUs (Intel Xeon).", "CCSD(T) in a triple-zeta basis, and MP2 in that and a quadruple-zeta one, in PySCF, 2 runs (5 to 12 atoms): 122 to 253 s each on 8 vCPUs (AMD EPYC, Intel Xeon).", "CCSD(T) in a triple-zeta basis, and MP2 in that and a quadruple-zeta one, in PySCF (2 atoms): 4 s on 4 vCPUs (AMD EPYC)."]}